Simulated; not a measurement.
{"material": "I4₁/a CaMoO₄(101) on R-3m Ba₃Nb₂O₈(01-12)", "family": "junctions of semiconductors and insulators", "design": {"substrate": "Ba3Nb2O8", "film": "CaMoO4", "fit": 1}, "method": "One abrupt interface between two stoichiometric slabs in vacuum, at 0 K, with the film strained to the substrate. Each crystal was relaxed beforehand in r²SCAN+rVV10 in VASP. The learned potential PET-MAD ranked its faces and endings, and with D3 chose the arrangement, and but for a ferromagnet set the film's thinning and inner displacements and each slab's far face, which DFT holds as they are. r²SCAN+rVV10 in our DFT code (PAW, 480 eV, dipole correction) relaxed up to 6 Å on each side of the interface, and the same atoms of each slab alone, for up to three pairs of endings. The values are those of the pair with the highest work of separation less what its two cuts cost in the potential. Band edges are those of the unstrained bulk crystals in HSE06, plus any spin–orbit shift from r²SCAN in VASP, lined up by the atoms' potentials in each slab's middle, and followed to the interface along any field there.", "check_against_measurements": {"summary": "The valence offsets were compared with published measurements on 103 pairs, whatever face was measured, and the conduction offsets on 40, many of them derived from measured gaps. They were 0.91 and 0.93 eV off (root mean square). Half of the valence offsets were within 0.38 eV, but 19 missed by over 1 eV, and the worst by 3.9 eV. Sorted afterwards, those with a face that is said to be made neutral by a partly filled plane, or with a warning of a field, did no better than predicting no change, and those with a gap of over 6 eV were about 1.2 eV off. The work and the dipole are unchecked. About a fifth of the library was added after this comparison: most of its magnets, ordered alloys and semimetals, every crystal of over 24 atoms, and those with Pr, Nd or a noble gas.", "properties": {"valence offset": {"bar": "missed, with a mean error in a change of 0.92 eV, against a bar of 0.35 and 1.76 for predicting no change", "least_change_taken_as_resolved": "0.95 eV"}, "conduction offset": {"bar": "missed, with a mean error in a change of 0.70 eV, against a bar of 0.35 and 1.42 for predicting no change", "least_change_taken_as_resolved": "0.95 eV"}}}, "known_limit": "Our DFT code often warns that a k-mesh, which is shifted off Γ, lacks the crystal's symmetry. For 107 bulk crystals with that warning, the HSE06 gaps were within 0.1 eV of VASP's. Its effect on the slabs is untested.", "warnings": ["Nothing tests whether the two crystals would react, or whether this interface could be grown. Other faces, endings or oxygen contents can give very different values."], "substrate": {"formula": "Ba3Nb2O8", "space_group": "R-3m", "lattice_lengths_A": [6.006, 6.006, 21.349], "face": "(01-12)", "cells_in_the_ending": 1, "outer_planes_before_relaxing": "O, BaO at 0.4 Å, Nb at 1.3 Å, BaO₂ at 2.1 Å", "hse06_gap_eV": 6.19, "spin_orbit_coupling_included": true, "bare_ionisation_energy_eV": 6.84, "bare_electron_affinity_eV": 0.65}, "film": {"formula": "CaMoO4", "space_group": "I4_1/a", "lattice_lengths_A": [5.209, 5.209, 11.305], "face": "(101)", "cells_in_the_ending": 1, "outer_planes_before_relaxing": "CaO, O at 0.4 Å, O at 0.8 Å, Mo at 1.2 Å", "hse06_gap_eV": 4.82, "spin_orbit_coupling_included": true, "bare_ionisation_energy_eV": 6.94, "bare_electron_affinity_eV": 2.12}, "fit": "3 cells of CaMoO₄(101) on 2 of Ba₃Nb₂O₈(01-12), with [1-3-1] along [20-2-1], in 95.1 Å² and 248 atoms; the film is strained by +1.3% and −3.5% in the plane and +1.1% along its normal", "values": {"valence_offset_eV": 0.02, "conduction_offset_eV": -1.35, "work_of_separation_J_per_m2": 1.02, "shortest_distance_across_A": 2.2, "interface_dipole_eV": 0.12, "alignment": "between types I and II, as the two valence edges are nearly level"}, "standard_errors": {}, "definitions": {"valence_offset_eV": "The film's valence edge less the substrate's.", "conduction_offset_eV": "The film's conduction edge less the substrate's.", "work_of_separation_J_per_m2": "The energy to part the interface into two relaxed slabs, with the film still strained.", "shortest_distance_across_A": "The shortest distance between an atom of the substrate and one of the film.", "interface_dipole_eV": "How far joining raises the film's levels against the substrate's, from where a common vacuum level puts them."}, "search": ["the learned potential PET-MAD, with D3's dispersion, relaxed 32 placings, and has a work of separation of 1.06 J/m² for this one", "Ba₃Nb₂O₈ ends, before relaxing and in one cell of its face, in O, BaO at 0.4 Å, Nb at 1.3 Å, BaO₂ at 2.1 Å", "CaMoO₄ ends, before relaxing and in one cell of its face, in CaO, O at 0.4 Å, O at 0.8 Å, Mo at 1.2 Å"], "other_endings": [], "bonding": "shortest distance across 2.20 Å (Ca–O, the film's atom first); contacts within 1.17 times their covalent radii and 0.7 Å of both atoms' shortest: Ca–O 4.2 per nm² at 2.20–2.47 Å, O–Ba 5.3 per nm² at 2.71–2.79 Å", "structure": {"cell_A": [[6.006, 7.916, 0.0], [-6.006, 7.916, 0.0], [0.0, 0.0, 51.2]], "symbols": "O Ba O Nb O O Ba O O Nb O Ba O O Ba O Nb O O Ba O O Nb O Ba O O Ba O Nb O O Ba O O Nb O Ba O O Ba O Nb O O Ba O O Nb O Ba O O Ba O Nb O O Ba O O Nb O Ba O O Ba O Nb O O Ba O O Nb O Ba O O Ba O Nb O O Ba O O Nb O Ba O O Ba O Nb O O Ba O O Nb O Ba O Ca O O O Mo O O Mo O O O Ca Ca O O O Mo O O Mo O O O Ca Ca O O O Mo O O Mo O O O Ca Ca O O O Mo O O Mo O O O Ca Ca O O O Mo O O Mo O O O Ca Ca O O O Mo O O Mo O O O Ca Ca O O O Mo O O Mo O O O Ca Ca O O O Mo O O Mo O O O Ca Ca O O O Mo O O Mo O O O Ca Ca O O O Mo O O Mo O O O Ca Ca O O O Mo O O Mo O O O Ca Ca O O O Mo O O Mo O O O Ca", "substrate_atoms": 104, "positions_from_the_learned_potential_A": [[-0.55, 5.89, 6.54], [3.14, 4.95, 7.12], [-0.54, 8.77, 7.51], [-0.05, 7.05, 7.87], [1.66, 3.4, 8.7], [-1.54, 11.51, 8.84], [-2.75, 9.05, 8.98], [4.79, 6.67, 9.28], [1.79, 6.82, 8.34], [0.08, 3.26, 9.69], [-0.06, 1.65, 10.59], [3.02, 5.16, 10.73], [0.24, 4.55, 11.0], [2.93, 7.82, 11.34], [-0.0, 7.22, 11.7], [-2.96, 10.8, 11.9], [-3.0, 9.13, 12.66], [-1.5, 13.6, 13.37], [1.5, 5.68, 13.37], [0.0, 3.36, 13.55], [-4.51, 8.95, 13.72], [-1.5, 8.95, 13.72], [3.0, 5.5, 14.43], [-3.0, 11.77, 15.24], [-0.0, 15.37, 15.41], [3.0, 6.83, 15.72], [0.0, 2.17, 16.05], [-3.0, 9.46, 16.36], [-0.0, 13.06, 16.53], [0.0, 3.49, 17.34], [-4.5, 7.96, 18.05], [-1.51, 7.96, 18.05], [3.0, 5.64, 18.22], [-1.51, 11.23, 18.39], [1.51, 3.31, 18.39], [-0.0, 7.78, 19.11], [0.05, 6.07, 19.76], [-3.0, 9.7, 20.07], [-0.04, 1.19, 20.4], [3.14, 4.58, 20.8], [0.09, 3.87, 21.04], [2.99, 7.54, 21.43], [3.05, 5.84, 22.17], [-1.25, 10.31, 23.35], [-4.14, 10.11, 22.46], [-5.76, 7.89, 22.81], [1.39, 5.57, 22.96], [-1.4, 13.58, 23.16], [-3.02, 10.08, 23.93], [-3.3, 8.37, 24.62], [0.21, 12.19, 24.99], [2.32, 3.54, 24.95], [-0.55, 13.81, 6.54], [-2.87, 4.95, 7.12], [-0.54, 0.85, 7.51], [-0.05, 14.97, 7.87], [1.66, 11.31, 8.7], [-1.54, 3.59, 8.84], [3.26, 9.05, 8.98], [-1.22, 6.67, 9.28], [-4.22, 6.82, 8.34], [0.08, 11.17, 9.69], [-0.06, 9.57, 10.59], [-2.98, 5.16, 10.73], [0.24, 12.46, 11.0], [-3.07, 7.82, 11.34], [-0.0, 15.13, 11.7], [3.04, 10.8, 11.9], [3.0, 9.13, 12.66], [-1.5, 5.68, 13.37], [1.5, 13.6, 13.37], [-0.0, 11.28, 13.55], [1.5, 8.95, 13.72], [4.51, 8.95, 13.72], [-3.0, 5.5, 14.43], [3.0, 11.77, 15.24], [-0.0, 7.45, 15.41], [-3.0, 6.83, 15.72], [-0.0, 10.09, 16.05], [3.0, 9.46, 16.36], [-0.0, 5.15, 16.53], [-0.0, 11.41, 17.34], [1.51, 7.96, 18.05], [4.5, 7.96, 18.05], [-3.0, 5.64, 18.22], [-1.51, 3.31, 18.39], [1.51, 11.23, 18.39], [-0.0, 15.7, 19.11], [-0.03, 14.03, 19.88], [3.02, 9.73, 20.04], [-0.14, 9.04, 20.47], [-2.77, 4.44, 20.73], [-0.1, 11.8, 21.18], [-3.27, 7.35, 21.05], [-2.98, 5.78, 21.98], [-1.24, 2.22, 22.98], [1.7, 10.29, 22.37], [0.2, 8.0, 22.96], [1.48, 13.4, 22.96], [-1.4, 5.83, 22.95], [3.01, 10.01, 23.64], [2.45, 8.5, 24.5], [-0.21, 4.19, 24.6], [2.89, 11.23, 25.01], [-2.12, 9.68, 44.23], [-3.83, 5.89, 44.66], [0.03, 10.3, 44.22], [-0.79, 13.02, 43.73], [1.42, 9.57, 43.45], [2.51, 10.95, 43.12], [-2.29, 11.03, 42.42], [-1.07, 12.31, 42.15], [1.02, 14.02, 41.9], [0.29, 11.43, 41.41], [-1.62, 8.31, 41.03], [2.41, 12.27, 40.94], [-0.04, 9.64, 39.8], [-2.01, 11.0, 39.71], [2.12, 10.47, 39.32], [1.35, 13.08, 38.95], [-2.53, 12.26, 38.57], [-1.31, 8.24, 38.25], [-0.24, 11.05, 37.71], [0.97, 12.32, 37.39], [-2.91, 11.49, 37.01], [2.33, 11.46, 36.65], [0.48, 13.57, 36.22], [-1.5, 9.64, 36.19], [2.04, 9.65, 34.99], [0.07, 11.0, 34.95], [-1.79, 7.83, 34.53], [-2.55, 10.45, 34.17], [-0.42, 12.26, 33.78], [0.79, 13.52, 33.46], [1.86, 11.05, 32.93], [-2.94, 9.68, 32.61], [-0.81, 11.49, 32.22], [-1.57, 8.83, 31.86], [-3.46, 5.64, 31.44], [0.59, 9.65, 31.41], [-1.85, 12.28, 30.27], [2.14, 11.01, 30.17], [0.29, 13.15, 29.7], [-0.51, 10.5, 29.38], [1.65, 12.27, 29.01], [-3.17, 10.87, 28.77], [-2.0, 8.36, 28.08], [-0.87, 9.71, 27.82], [1.21, 11.54, 27.46], [0.49, 8.96, 27.02], [-1.52, 10.82, 26.59], [-3.24, 7.19, 26.58], [3.89, 7.04, 44.23], [2.18, 3.25, 44.66], [0.03, 15.58, 44.22], [-0.79, 2.46, 43.73], [-4.58, 6.93, 43.45], [-3.49, 8.31, 43.12], [3.71, 8.39, 42.42], [-1.07, 1.75, 42.15], [1.02, 3.47, 41.9], [0.29, 0.87, 41.41], [-1.62, 13.58, 41.03], [-3.59, 9.64, 40.94], [-0.04, 14.91, 39.8], [4.0, 8.37, 39.71], [-3.89, 7.83, 39.32], [1.35, 2.53, 38.95], [3.48, 9.62, 38.57], [-1.31, 13.52, 38.25], [-0.24, 0.49, 37.71], [0.97, 1.76, 37.39], [3.1, 8.85, 37.01], [-3.68, 8.83, 36.65], [0.48, 3.02, 36.22], [4.51, 7.01, 36.19], [-3.97, 7.01, 34.99], [0.07, 0.45, 34.95], [-1.79, 13.11, 34.53], [3.45, 7.81, 34.17], [-0.42, 1.7, 33.78], [0.79, 2.96, 33.46], [-4.15, 8.41, 32.93], [3.07, 7.04, 32.61], [5.2, 8.85, 32.22], [4.43, 6.19, 31.86], [-3.45, 10.94, 31.46], [0.59, 14.93, 31.39], [4.11, 9.63, 30.22], [-3.86, 8.36, 30.18], [0.24, 2.58, 29.79], [5.56, 7.86, 29.25], [-4.42, 9.62, 29.05], [2.85, 8.29, 28.68], [4.17, 5.86, 27.73], [5.32, 7.21, 27.58], [-4.74, 8.88, 27.49], [0.64, 14.3, 26.68], [4.65, 8.39, 26.48], [2.61, 4.36, 26.98], [-2.12, 4.4, 44.23], [2.18, 8.53, 44.66], [0.03, 5.02, 44.22], [-0.79, 7.74, 43.73], [1.42, 4.29, 43.45], [2.51, 5.67, 43.12], [-2.29, 5.75, 42.42], [-1.07, 7.03, 42.15], [1.02, 8.74, 41.9], [0.29, 6.15, 41.41], [-1.62, 3.03, 41.03], [2.41, 7.0, 40.94], [-0.04, 4.36, 39.8], [-2.01, 5.73, 39.71], [2.12, 5.2, 39.32], [1.35, 7.81, 38.95], [-2.53, 6.98, 38.57], [-1.31, 2.96, 38.25], [-0.24, 5.77, 37.71], [0.97, 7.04, 37.39], [-2.91, 6.21, 37.01], [2.33, 6.19, 36.65], [0.48, 8.29, 36.22], [-1.5, 4.37, 36.19], [2.04, 4.37, 34.99], [0.07, 5.72, 34.95], [-1.79, 2.56, 34.53], [-2.55, 5.17, 34.17], [-0.42, 6.98, 33.78], [0.79, 8.24, 33.46], [1.86, 5.77, 32.93], [-2.94, 4.4, 32.61], [-0.81, 6.21, 32.22], [-1.57, 3.55, 31.86], [2.55, 8.27, 31.43], [0.6, 4.39, 31.4], [-1.9, 7.05, 30.25], [2.23, 5.71, 30.04], [0.27, 7.87, 29.76], [-0.55, 5.27, 29.44], [1.64, 7.03, 29.0], [-3.13, 5.62, 28.65], [-2.12, 3.11, 28.15], [-1.02, 4.49, 27.91], [1.28, 6.29, 27.46], [0.38, 3.72, 27.17], [-1.53, 5.53, 26.55], [2.66, 9.58, 26.74]], "relaxed_positions_A": [[-0.55, 5.89, 6.54], [3.14, 4.95, 7.12], [-0.54, 8.77, 7.51], [-0.05, 7.05, 7.87], [1.66, 3.4, 8.7], [-1.54, 11.51, 8.84], [-2.75, 9.05, 8.98], [4.79, 6.67, 9.28], [1.79, 6.82, 8.34], [0.08, 3.26, 9.69], [-0.06, 1.65, 10.59], [3.02, 5.16, 10.73], [0.24, 4.55, 11.0], [2.93, 7.82, 11.34], [-0.0, 7.22, 11.7], [-2.96, 10.8, 11.9], [-3.0, 9.13, 12.66], [-1.5, 13.6, 13.37], [1.5, 5.68, 13.37], [0.0, 3.36, 13.55], [-4.51, 8.95, 13.72], [-1.5, 8.95, 13.72], [3.0, 5.5, 14.43], [-3.0, 11.77, 15.24], [0.0, 15.37, 15.41], [3.0, 6.83, 15.72], [0.0, 2.17, 16.05], [-3.0, 9.46, 16.36], [0.0, 13.06, 16.53], [0.0, 3.49, 17.34], [-4.5, 7.96, 18.05], [-1.51, 7.96, 18.05], [3.0, 5.64, 18.22], [-1.51, 11.23, 18.39], [1.51, 3.31, 18.39], [0.0, 7.78, 19.11], [0.05, 6.09, 19.79], [-3.0, 9.69, 20.04], [-0.04, 1.2, 20.39], [3.14, 4.57, 20.81], [0.09, 3.86, 21.02], [2.99, 7.54, 21.47], [3.05, 5.83, 22.18], [-1.26, 10.29, 23.36], [-4.14, 10.1, 22.46], [-5.77, 7.88, 22.76], [1.4, 5.56, 22.97], [-1.4, 13.55, 23.18], [-3.02, 10.06, 23.93], [-3.3, 8.36, 24.63], [0.21, 12.17, 24.96], [2.32, 3.52, 24.95], [-0.55, 13.81, 6.54], [-2.87, 4.95, 7.12], [-0.54, 0.85, 7.51], [-0.05, 14.97, 7.87], [1.66, 11.31, 8.7], [-1.54, 3.59, 8.84], [3.26, 9.05, 8.98], [-1.22, 6.67, 9.28], [-4.22, 6.82, 8.34], [0.08, 11.17, 9.69], [-0.06, 9.57, 10.59], [-2.98, 5.16, 10.73], [0.24, 12.46, 11.0], [-3.07, 7.82, 11.34], [-0.0, 15.13, 11.7], [3.04, 10.8, 11.9], [3.0, 9.13, 12.66], [-1.5, 5.68, 13.37], [1.5, 13.6, 13.37], [0.0, 11.28, 13.55], [1.5, 8.95, 13.72], [4.51, 8.95, 13.72], [-3.0, 5.5, 14.43], [3.0, 11.77, 15.24], [0.0, 7.45, 15.41], [-3.0, 6.83, 15.72], [0.0, 10.09, 16.05], [3.0, 9.46, 16.36], [0.0, 5.15, 16.53], [0.0, 11.41, 17.34], [1.51, 7.96, 18.05], [4.5, 7.96, 18.05], [-3.0, 5.64, 18.22], [-1.51, 3.31, 18.39], [1.51, 11.23, 18.39], [0.0, 15.7, 19.11], [-0.03, 14.05, 19.91], [3.02, 9.73, 20.03], [-0.13, 9.05, 20.46], [-2.76, 4.43, 20.75], [-0.11, 11.79, 21.15], [-3.27, 7.34, 21.06], [-2.98, 5.77, 21.99], [-1.24, 2.21, 22.98], [1.69, 10.3, 22.39], [0.21, 7.98, 22.92], [1.48, 13.4, 22.98], [-1.41, 5.83, 22.97], [3.0, 9.99, 23.64], [2.45, 8.48, 24.51], [-0.21, 4.18, 24.58], [2.89, 11.21, 25.02], [-2.12, 9.68, 44.23], [-3.83, 5.89, 44.66], [0.03, 10.3, 44.22], [-0.79, 13.02, 43.72], [1.42, 9.57, 43.45], [2.51, 10.95, 43.11], [-2.3, 11.03, 42.42], [-1.07, 12.3, 42.14], [1.02, 14.02, 41.9], [0.28, 11.42, 41.41], [-1.62, 8.31, 41.03], [2.41, 12.27, 40.94], [-0.05, 9.64, 39.8], [-2.01, 11.0, 39.71], [2.11, 10.47, 39.31], [1.35, 13.08, 38.95], [-2.53, 12.26, 38.57], [-1.32, 8.24, 38.24], [-0.25, 11.05, 37.71], [0.96, 12.32, 37.39], [-2.91, 11.49, 37.01], [2.33, 11.46, 36.64], [0.47, 13.57, 36.22], [-1.5, 9.64, 36.19], [2.03, 9.65, 34.99], [0.06, 11.0, 34.95], [-1.79, 7.83, 34.53], [-2.56, 10.44, 34.17], [-0.43, 12.26, 33.78], [0.79, 13.52, 33.46], [1.86, 11.05, 32.93], [-2.94, 9.68, 32.61], [-0.81, 11.49, 32.22], [-1.58, 8.82, 31.86], [-3.46, 5.64, 31.44], [0.59, 9.65, 31.39], [-1.85, 12.3, 30.24], [2.14, 11.01, 30.18], [0.29, 13.16, 29.7], [-0.52, 10.5, 29.4], [1.66, 12.26, 29.01], [-3.17, 10.87, 28.77], [-2.02, 8.36, 28.09], [-0.87, 9.7, 27.83], [1.2, 11.52, 27.48], [0.5, 8.94, 27.05], [-1.51, 10.81, 26.6], [-3.25, 7.17, 26.58], [3.89, 7.04, 44.23], [2.17, 3.25, 44.66], [0.03, 15.58, 44.22], [-0.79, 2.46, 43.72], [-4.58, 6.93, 43.45], [-3.5, 8.31, 43.11], [3.71, 8.39, 42.42], [-1.07, 1.75, 42.14], [1.02, 3.47, 41.9], [0.28, 0.87, 41.41], [-1.62, 13.58, 41.03], [-3.6, 9.64, 40.94], [-0.05, 14.91, 39.8], [3.99, 8.37, 39.71], [-3.89, 7.83, 39.31], [1.35, 2.53, 38.95], [3.48, 9.62, 38.57], [-1.32, 13.52, 38.24], [-0.25, 0.49, 37.71], [0.96, 1.76, 37.39], [3.09, 8.85, 37.01], [-3.68, 8.82, 36.64], [0.47, 3.01, 36.22], [4.51, 7.0, 36.19], [-3.97, 7.01, 34.99], [0.06, 0.44, 34.95], [-1.79, 13.11, 34.53], [3.45, 7.81, 34.17], [-0.43, 1.7, 33.78], [0.79, 2.96, 33.46], [-4.15, 8.41, 32.93], [3.07, 7.04, 32.61], [5.2, 8.85, 32.22], [4.43, 6.19, 31.86], [-3.45, 10.94, 31.46], [0.59, 14.93, 31.38], [4.11, 9.63, 30.21], [-3.85, 8.37, 30.19], [0.23, 2.57, 29.79], [5.56, 7.85, 29.28], [-4.41, 9.62, 29.06], [2.85, 8.28, 28.7], [4.16, 5.82, 27.81], [5.31, 7.17, 27.63], [-4.74, 8.87, 27.5], [0.63, 14.26, 26.73], [4.64, 8.33, 26.52], [2.62, 4.35, 26.97], [-2.12, 4.4, 44.23], [2.17, 8.53, 44.66], [0.03, 5.02, 44.22], [-0.79, 7.74, 43.72], [1.42, 4.29, 43.45], [2.51, 5.67, 43.11], [-2.3, 5.75, 42.42], [-1.07, 7.03, 42.14], [1.02, 8.74, 41.9], [0.28, 6.15, 41.41], [-1.62, 3.03, 41.03], [2.41, 7.0, 40.94], [-0.05, 4.36, 39.8], [-2.01, 5.73, 39.71], [2.11, 5.19, 39.31], [1.35, 7.81, 38.95], [-2.53, 6.98, 38.57], [-1.32, 2.96, 38.24], [-0.25, 5.77, 37.71], [0.96, 7.04, 37.39], [-2.91, 6.21, 37.01], [2.33, 6.19, 36.64], [0.47, 8.29, 36.22], [-1.5, 4.37, 36.19], [2.03, 4.37, 34.99], [0.06, 5.72, 34.95], [-1.79, 2.56, 34.53], [-2.56, 5.17, 34.17], [-0.43, 6.98, 33.78], [0.79, 8.24, 33.46], [1.86, 5.77, 32.93], [-2.94, 4.4, 32.61], [-0.81, 6.21, 32.22], [-1.58, 3.55, 31.86], [2.54, 8.27, 31.44], [0.59, 4.39, 31.39], [-1.9, 7.05, 30.23], [2.22, 5.71, 30.06], [0.26, 7.87, 29.76], [-0.55, 5.27, 29.43], [1.63, 7.03, 29.0], [-3.13, 5.61, 28.67], [-2.12, 3.1, 28.15], [-1.02, 4.48, 27.9], [1.28, 6.28, 27.46], [0.38, 3.7, 27.18], [-1.54, 5.52, 26.55], [2.66, 9.56, 26.73]], "largest_force_eV_per_A": 0.063}, "run_times": ["structure search with the learned potential PET-MAD and D3 (248 atoms): 760 s on 16 vCPUs (AMD EPYC).", "r²SCAN+rVV10 potentials and edges of a bulk crystal in our DFT code, 2 runs (12 to 13 atoms): 6 s each on 16 vCPUs (AMD EPYC).", "HSE06 band edges of a bulk crystal in our DFT code, 2 runs (12 to 13 atoms): 10 to 11 s each on 16 vCPUs (AMD EPYC).", "r²SCAN+rVV10 relaxation of a slab in our DFT code, 3 runs (104 to 248 atoms): 63 to 452 s each on 16 vCPUs (AMD EPYC).", "r²SCAN+rVV10 single point of a slab in our DFT code, 3 runs (104 to 248 atoms): 36 to 254 s each on 16 vCPUs (AMD EPYC)."]}